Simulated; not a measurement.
{"reaction": "Sc(MeCp)3 + Al(CH3)3 → Sc(MeCp)2(CH3) + Al(MeCp)(CH3)2", "what": "Exchange of ligands in the gas: MeCp on Sc changes places with CH3 on the Al of Al(CH3)3.", "abbreviations": {"MeCp": "methylcyclopentadienyl, C6H7"}, "about": "One reaction of two uncharged molecules in the gas. The first is a precursor for atomic layer or chemical vapour deposition, a fragment of one or the product of its earlier exchanges, and the other a co-reactant, etchant, by-product or radical that it may meet. Such reactions run where doses overlap, and are only analogues of those on a surface. The reaction was listed by rule, so the same pair may react faster in another way, and its molecules may never have been made. Each is taken as a monomer, though some, such as BH3 and many of Al's, dimerise. Formulas show which atoms are joined, and no multiple bonds.", "method": {"program": "PySCF 2.15.1, in Gaussian basis sets with density fitting. Elements beyond Kr have scalar-relativistic core potentials, and lighter ones no relativity.", "search": "The learned potential OrbMol-v2 searched each molecule's shapes, conformers and spins. It sought the path from random guesses with the bonds half made, and by drawing the free molecules together, and followed each saddle down on both sides. Isomers of one complex are taken to interconvert freely.", "structures": "The lowest few forms of each molecule and the lowest path's saddles were relaxed in ωB97X-D3(BJ), in def2-TZVP with def2-SVP on C and H. So were that path's intermediates, and the reactants' complex and the deepest one where the potential binds them by over 34 kJ/mol, in one whole spin. That functional also gave the harmonic vibrations (by finite differences), the dipoles, the Mayer bond orders and the Hirshfeld charges, whose free atoms are spherical, spin-restricted Hartree–Fock ones.", "energies": "Single points on those structures in def2-TZVPD, with no counterpoise correction. ωB97M-V is the main method, and each molecule has the spin that is lowest in it. Open shells are unrestricted, and so is a singlet saddle, pair's complex or molecule with a partly filled d shell, where ωB97X-D3(BJ) finds that lower. Those states were tested for stability only in that functional, from which the others start. The d⁰ molecules of Cr, Ru and Os were tested too, unless a doubt says otherwise, but are taken as open shells only where all four functionals prefer that by 8 kJ/mol or more, since exact exchange favours it. Other singlet molecules are restricted and untested. r²SCAN has no exact exchange, and usually puts barriers too low. Spin–orbit coupling is left out, but for the levels of free O, OH and halogen atoms, which are from separate first-order PBE0 runs in our DFT code.", "thermal_terms": "Ideal gases at 1 bar, of rigid rotors with unscaled harmonic vibrations, each in one conformer. The entropy of modes under about 100 cm⁻¹ is damped by Grimme's formula. All the methods share these terms.", "rates": "Transition-state theory from the free reactants over each saddle, with Eckart's tunnelling. That is in series with their meeting, as hard spheres 5 Å across, and with the products' parting, by detailed balance with such a meeting (or for a single product, with its falling apart at kT/h). They're forward rates, in the limit of high pressure, with any complex in a steady state. An error of 10 kJ/mol changes one eightfold at 300 °C. The shared entropies' error can be tenfold too, and isn't in the spread."}, "known_errors": ["Against measurements on small molecules, ωB97M-V missed three of our five marks. Its reaction enthalpies are off by 7 kJ/mol on average (8%) in 27 cases with no transition metal, which passed, and by 20 (24%) in 14 with one, which missed. Its 16 rates of abstraction are off threefold on average, which passed. Its 12 other rates are off twentyfold, and their changes between like cases by 106%, which missed. The worst are its only two of transition metals: Ti(NMe2)4 with NH3 is ten million times too slow, for no known reason, and Fe(CO)4 with H2, which changes spin, 20,000 times too fast. Its 20 activation energies are off by 7 kJ/mol (42%), which missed. In that order CCSD(T), which lacks that Ti case, is off by 6%, 16%, elevenfold, eightfold and 21%. Four more cases have no calculated rate. Nearly all the rates are of silanes and germanes, and none is of Mo, W, Ru, Rh or Ir, nor of an exchange between centres, a silylation, an addition to an oxo or a transfer of O.", "In 47 random cases with a rate, most of them small, a separate search from other random starts gave one over ten times higher in 1 (2%), by 300,000 times, and over ten times lower in 2.", "DFT refines only the potential's lowest saddle for a stage, unless that fails. "], "molecules": {"Sc(MeCp)3": {"spin": "singlet", "reacting_bonds": ["Sc–C 2.50 Å, order 0.35; summed over that group's 5 donor atoms, 1.63"], "charges_e": ["Sc +0.42"], "dipole_D": 0.89, "symmetry_number": 3}, "Al(CH3)3": {"spin": "singlet", "reacting_bonds": ["Al–C 1.96 Å, order 1.05"], "dipole_D": 0.01, "symmetry_number": 6}, "Sc(MeCp)2(CH3)": {"spin": "singlet", "reacting_bonds": ["Sc–C 2.22 Å, order 1.02"], "charges_e": ["Sc +0.45"], "dipole_D": 1.04, "symmetry_number": 1}, "Al(MeCp)(CH3)2": {"spin": "singlet", "reacting_bonds": ["Al–C 2.25 Å, order 0.43; summed over that group's 5 donor atoms, 1.84"], "charges_e": ["Al +0.49"], "dipole_D": 1.22, "symmetry_number": 1}}, "reaction_enthalpy_at_298_K_kJ_mol": {"ωB97M-V": 47.7, "PW6B95-D3(BJ)": 56.0, "PBE0-D3(BJ)": 46.9, "r²SCAN-D4": 48.2, "range": "9.1 kJ/mol, 18% of their mean size", "signs": "agree"}, "of_which_zero_point_kJ_mol": -2.1, "reaction_entropy_at_298_K_J_mol_K": 26.9, "ωB97M-V_reaction_free_energy_at_1_bar_kJ_mol": {"100 °C": 37.3, "200 °C": 34.1, "300 °C": 30.8, "400 °C": 27.4}, "paths": [{"whole_spin": "singlet", "tries": 220, "path": "The lowest found. A lower one may exist.", "stages": [{"saddle_between": "the reactants' complex and an intermediate with both the old and the new bonds, by descents in DFT", "imaginary_mode_cm-1": "89i", "enthalpy_over_the_free_reactants_at_298_K_kJ_mol": {"ωB97M-V": -2.7, "PW6B95-D3(BJ)": -10.6, "PBE0-D3(BJ)": 0.7, "r²SCAN-D4": 0.0, "range": "11.3 kJ/mol, of values near zero", "signs": "too near zero to tell"}, "of_which_zero_point_kJ_mol": 8.1, "entropy_at_298_K_J_mol_K": -195.9, "parting": ["Sc–C 2.58 Å, order 0.29; summed over that group's 5 donor atoms, 1.31", "Al–C 1.97 Å, order 0.99"], "forming": ["Sc–C 3.25 Å, order 0.13", "Al–C 2.60 Å, order 0.20; summed over that group's 5 donor atoms, 0.25"], "charge_on_the_first_reactants_atoms_e": 0.13, "structure_Å": "Sc 0.00 0.00 0.00; C -1.62 3.15 -0.87; H -0.95 3.77 -0.26; H -1.21 3.09 -1.89; H -2.59 3.67 -0.93; C -1.82 1.78 -0.28; C -2.20 0.62 -1.03; H -2.30 0.59 -2.11; C -2.50 -0.42 -0.12; H -2.84 -1.42 -0.37; C -2.25 0.06 1.18; H -2.39 -0.50 2.11; C -1.84 1.41 1.08; H -1.62 2.06 1.93; C 0.82 -0.16 -3.43; H 1.58 0.61 -3.24; H -0.13 0.35 -3.67; H 1.13 -0.72 -4.33; C 0.65 -1.08 -2.25; C 1.69 -1.63 -1.44; H 2.74 -1.38 -1.51; C 1.13 -2.51 -0.51; H 1.68 -3.08 0.24; C -0.28 -2.56 -0.75; H -0.98 -3.34 -0.45; C -0.55 -1.71 -1.85; H -1.51 -1.60 -2.35; C 3.33 -0.69 1.33; H 2.83 -1.40 1.99; H 3.75 -1.25 0.48; H 4.18 -0.26 1.89; C 2.41 0.40 0.87; C 1.52 1.15 1.70; H 1.38 0.99 2.77; C 0.95 2.19 0.94; H 0.27 2.94 1.32; C 1.40 2.05 -0.39; H 1.15 2.70 -1.23; C 2.34 0.98 -0.41; H 2.92 0.68 -1.28; Al -0.84 -3.19 1.71; C -0.03 -1.73 2.76; H 0.09 -0.71 2.35; H -0.66 -1.58 3.65; H 0.97 -2.04 3.11; C -2.79 -3.42 1.63; H -3.07 -4.08 2.48; H -3.11 -3.96 0.72; H -3.41 -2.52 1.71; C 0.18 -4.87 1.64; H 1.26 -4.75 1.83; H -0.21 -5.54 2.43; H 0.07 -5.41 0.69"}, {"no_barrier": "On the potential the free products can fall together into an intermediate with both the old and the new bonds with no barrier. ωB97X-D3(BJ) single points at 23 places on that approach, from +9 to -105 kJ/mol over those molecules in their lowest spins, show none over 4 kJ/mol, though one between two of them wouldn't show, and that functional and basis tend to bind more than ωB97M-V does."}], "lowest_complexes_found": [{"what": "the products' complex", "enthalpy_over_the_free_reactants_at_298_K_kJ_mol": {"ωB97M-V": -65.0, "PW6B95-D3(BJ)": -64.7, "PBE0-D3(BJ)": -70.6, "r²SCAN-D4": -69.2, "range": "5.9 kJ/mol, 9% of their mean size", "signs": "agree"}, "entropy_at_298_K_J_mol_K": -215.5, "parting": ["Sc–C 4.32 Å, order 0.00", "Al–C 2.08 Å, order 0.67"], "forming": ["Sc–C 2.42 Å, order 0.53", "Al–C 2.04 Å, order 0.78; summed over that group's 5 donor atoms, 1.25"], "other_bonds_between_the_two": ["Sc–Al 2.85 Å, order 0.18", "Sc–C 2.43 Å, order 0.53", "Sc–H 2.25 Å, order 0.12"], "charge_on_the_first_reactants_atoms_e": 0.05}, {"what": "an intermediate with both the old and the new bonds", "enthalpy_over_the_free_reactants_at_298_K_kJ_mol": {"ωB97M-V": -47.0, "PW6B95-D3(BJ)": -49.6, "PBE0-D3(BJ)": -51.7, "r²SCAN-D4": -52.0, "range": "5.0 kJ/mol, 10% of their mean size", "signs": "agree"}, "entropy_at_298_K_J_mol_K": -207.0, "parting": ["Sc–C 2.71 Å, order 0.30; summed over that group's 5 donor atoms, 0.64", "Al–C 2.09 Å, order 0.66"], "forming": ["Sc–C 2.45 Å, order 0.54", "Al–C 2.14 Å, order 0.56; summed over that group's 5 donor atoms, 0.71"], "other_bonds_between_the_two": ["Sc–H 2.20 Å, order 0.12"], "charge_on_the_first_reactants_atoms_e": 0.17}, {"what": "the reactants' complex", "enthalpy_over_the_free_reactants_at_298_K_kJ_mol": {"ωB97M-V": -57.6, "PW6B95-D3(BJ)": -50.1, "PBE0-D3(BJ)": -61.5, "r²SCAN-D4": -63.8, "range": "13.7 kJ/mol, 24% of their mean size", "signs": "agree"}, "entropy_at_298_K_J_mol_K": -179.0, "parting": ["Sc–C 2.45 Å, order 0.40; summed over that group's 5 donor atoms, 1.03", "Al–C 1.97 Å, order 1.04"], "forming": ["Sc–C 5.69 Å, order 0.00", "Al–C 2.35 Å, order 0.31; summed over that group's 5 donor atoms, 0.40"], "charge_on_the_first_reactants_atoms_e": 0.33}]}], "rates": {"°C": [100, 200, 300, 400], "log10_rate_constant_cm3_per_molecule_and_s": {"ωB97M-V": [-16.2, -16.1, -15.9, -15.8], "PW6B95-D3(BJ)": [-16.1, -15.2, -15.2, -15.2], "PBE0-D3(BJ)": [-16.7, -16.4, -16.2, -16.0], "r²SCAN-D4": [-16.6, -16.4, -16.2, -16.0], "range": [0.6, 1.2, 1.0, 0.8]}, "ωB97M-V_log10_chance_per_collision": [-6.7, -6.6, -6.5, -6.4], "ωB97M-V_limited_at_300_°C_by": "a saddle", "ωB97M-V_tunnelling_factor_at_the_highest_saddle": [1.0, 1.0, 1.0, 1.0]}, "doubts": ["Some of these results are doubtful; see the notes after them."], "notes_on_the_results": {"doubts": ["Its highest saddle lies below the free reactants in electronic energy, where transition-state theory overstates the rate. No barrier was sought on the way into the complex before it."]}, "run_times": ["search over shapes, conformers and spins, with the learned potential OrbMol-v2, 2 runs (31 to 40 atoms): 237 to 339 s each on 16 vCPUs (AMD EPYC).", "ωB97X-D3(BJ) relaxations and vibrations, and single points in four functionals, in PySCF, 2 runs (31 to 40 atoms): 2,271 to 10,749 s each on 16 vCPUs (AMD EPYC).", "search over shapes, conformers and spins, with the learned potential OrbMol-v2, 2 runs (13 to 22 atoms): 26 to 129 s each on 4 vCPUs (AMD EPYC).", "ωB97X-D3(BJ) relaxations and vibrations, and single points in four functionals, in PySCF (13 atoms): 320 s on 4 vCPUs (AMD EPYC).", "ωB97X-D3(BJ) relaxations and vibrations, and single points in four functionals, in PySCF (22 atoms): 1,287 s on 8 vCPUs (AMD EPYC).", "search for a reaction's path, with the learned potential OrbMol-v2 (53 atoms): 6,322 s on 16 vCPUs (AMD EPYC).", "ωB97X-D3(BJ) saddle search and vibrations, and single points in four functionals, in PySCF (53 atoms): 35,957 s on 32 vCPUs (AMD EPYC).", "ωB97X-D3(BJ) single points along a path, in PySCF (53 atoms): 3,063 s on 32 vCPUs (AMD EPYC).", "ωB97X-D3(BJ) relaxation of a complex, its vibrations, and single points in four functionals, in PySCF, 3 runs (53 atoms): 20,671 to 40,397 s each on 32 vCPUs (AMD EPYC).", "search for a reaction's path, with the learned potential OrbMol-v2 (53 atoms): 4,763 s on 32 vCPUs (AMD EPYC)."]}